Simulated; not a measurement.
{"formula": "Cs3CoO2", "space_group": "Pnma", "property": "Bader charges", "method": {"name": "r²SCAN+rVV10, with Bader's analysis of the density", "program": "our DFT code", "known_error": "In our tests on over 100 crystals, our DFT code's and VASP's mean charges of an element differed by 0.01 e in the median, and by about 0.3 e at most, in perchlorates, where our DFT code's match a calculation with all the electrons."}, "notes": ["A Bader charge is not an oxidation state: in a salt it's usually smaller, and in an alloy it also counts how the atoms share the space.", "Our own script averages the atoms' charges, and gives any maximum of the density on a bond between two like atoms of a non-metal or metalloid to those atoms.", "The remaining notes are on the crystal's structure and ground state.", "Without a U, the gap in r²SCAN+rVV10 of a compound with moments on an open d shell can be several times too narrow.", "r²SCAN+rVV10 can choose the wrong magnetic order, or give one to a crystal that really has none."], "values": {"mean_charges_e": {"Cs": 0.75, "Co": 0.37, "O": -1.31}, "mean_basin_volumes_Å3": {"Cs": 34.5, "Co": 26.1, "O": 16.9}}, "structure": {"cell": {"a": 12.745, "b": 8.031, "c": 6.391}, "sites": [["Cs", "4c", 0.1085, 0.25, 0.2228], ["Cs", "8d", 0.1354, 0.4983, 0.7025], ["Co", "4c", 0.3805, 0.25, 0.7124], ["O", "4c", 0.2878, 0.25, 0.5108], ["O", "4c", 0.4676, 0.25, 0.9233]], "relaxed_in": "r²SCAN+rVV10", "starting_structure": "a guess, made by putting other elements into another crystal's structure, and relaxing or resizing it with learned potentials"}, "ground_state": {"method": "r²SCAN+rVV10", "program": "our DFT code", "energy_above_hull_meV_per_atom": 0, "magnetic_order": "antiferromagnetic"}, "notes_on_the_results": {"notes": ["The remaining notes are on the crystal's structure and ground state.", "An estimate puts this formula's other structure higher. It rests on a stored DFT result in our DFT code's r²SCAN, shifted by a fit to the scale of our DFT code's r²SCAN+rVV10. Only the shift depends on a structure that a learned potential relaxed."]}, "run_times": {"this_property": ["Our DFT code, r²SCAN+rVV10 single point with Bader charges (24 atoms, 64 k-points, spin-polarised): 88 s on 16 vCPUs (Intel Xeon)."]}}